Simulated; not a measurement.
{"material": "P4/mmm MnIr(112) on I-42m NiSi₃P₄(101)", "family": "metals on semiconductors and insulators", "design": {"substrate": "NiSi3P4", "film": "MnIr", "fit": 1}, "method": "One abrupt interface between two stoichiometric slabs in vacuum, at 0 K, with the film strained to the substrate. Indices are on the axes of each space group's standard setting. Each crystal was relaxed beforehand in r²SCAN+rVV10 in VASP. The learned potential PET-MAD ranked its faces and endings, and with D3 chose the arrangement, and but for magnetic metals and some other magnets set the film's thinning and inner displacements and each slab's far face, which DFT holds as they are. r²SCAN+rVV10 in our DFT code (PAW, 480 eV, dipole correction) relaxed up to 6 Å on each side of the interface, and the same atoms of each slab alone, for up to three pairs of endings. The values are those of the pair with the highest work of separation less the cost of its two cuts, which is the potential's less what the bare slabs gain in DFT. Band edges are those of the unstrained bulk crystals in HSE06, plus any spin–orbit shift from r²SCAN in VASP, lined up by the atoms' potentials in each slab's middle, and followed to the interface along any field there.", "check_against_measurements": {"summary": "The barriers were compared with published measurements on 249 pairs, whatever face was measured and with a pair's two barriers related by its measured gap, and were 0.45 eV off for electrons and 0.53 for holes (root mean square), with the largest misses on wide gaps. Their differences between two substrates under one metal beat predicting none, though for electrons only narrowly without the gaps of over 5 eV, but those between two metals on one substrate didn't: they were 0.44 eV off against 0.38, though 70% of those measured at 0.2 eV or more had the right sign. The works were compared with those of 62 pairs, mostly from liquid drops on ceramics or glass and then raised by 28% (the median by which the solid metals' calculated surface energies exceed their liquids' measured surface tensions), and were 0.76 J/m² too high on average, most of all on nitrides, SiC and diamond, and their differences were worse than predicting none (1.04 against 0.54 J/m²). The dipole is unchecked. Where two metals' barriers were calculated to differ by 0.65 eV or more, the measured difference was typically a third of that, so a ranking of metals is the calculation's, and may not hold in real contacts. The 25 electron barriers that were calculated at 0.6 eV or less, with 1.5 eV or more for holes, were 0.5 eV too low on average. About a fifth of the library was added after this comparison: most of its magnets, ordered alloys and semimetals, every crystal of over 24 atoms, and those with Pr, Nd or a noble gas. Eleven electron barriers with those metals, seven of them Cr's, were then 0.77 eV off, or 0.43 without Cr on BN, which was 2.2 eV too low. Three more were stopped unfinished.", "properties": {"electron barrier": {"bar": "missed, with an error in a change of substrate of 0.63 eV, against a bar of 0.40 and 1.31 for predicting no change", "least_change_taken_as_resolved": "0.65 eV"}, "hole barrier": {"bar": "missed, with an error in a change of substrate of 0.80 eV, against a bar of 0.40 and 1.71 for predicting no change", "least_change_taken_as_resolved": "0.8 eV"}}, "failed": {"a barrier's change between two metals on one substrate": "an error of 0.44 eV, against a bar of 0.40 and 0.38 for predicting no change", "work of separation": "an error in a change of 1.04 J/m², against a bar of 0.45 and 0.54 for predicting no change"}}, "known_limit": "Against measurements of liquid metals on crystals with a gap, this method's works of separation did worse than predicting no change. They are those of ideal, clean faces, and can be many times the measured ones, above all on diamond, SiC and nitrides. Our DFT code often warns that a k-mesh, which is shifted off Γ, lacks the crystal's symmetry. For 107 bulk crystals with that warning, the HSE06 gaps were within 0.1 eV of VASP's. Its effect on the slabs is untested.", "warnings": ["r²SCAN often makes a magnetic metal's moments too large, as it may MnIr's.", "Nothing tests how far the two crystals would react in time, or whether this interface could be grown. Other faces, endings or oxygen contents can give very different values."], "caution": "Some of these results are doubtful; see the notes after them.", "substrate": {"formula": "NiSi3P4", "space_group": "I-42m", "lattice_lengths_A": [5.155, 5.155, 10.338], "face": "(101)", "cells_in_the_ending": 2, "outer_planes_before_relaxing": "Ni, P₂ at 0.6 Å, Si₂ at 1.2 Å, P₂ at 1.7 Å", "on_the_relaxed_bare_face": "each element's outermost atom lies at a depth of 0.0 Å for P, 0.7 Å for Si and 0.9 Å for Ni", "hse06_gap_eV": 0.91, "r2scan_rvv10_gap_without_spin_orbit_coupling_eV": 0.42, "spin_orbit_coupling_included": false, "bare_ionisation_energy_eV": 5.82, "bare_electron_affinity_eV": 4.91}, "film": {"formula": "MnIr", "space_group": "P4/mmm", "lattice_lengths_A": [2.728, 2.728, 3.598], "face": "(112)", "cells_in_the_ending": 1, "outer_planes_before_relaxing": "MnIr, MnIr at 1.3 Å, MnIr at 2.6 Å", "on_the_relaxed_bare_face": "each element's outermost atom lies at a depth of 0.0 Å for Mn and 0.2 Å for Ir", "note": "The lattice lengths are the unstrained crystal's, and the bare levels the strained film's.", "bare_work_function_eV": 4.36}, "fit": "3 cells of MnIr(112) on 2 of NiSi₃P₄(101), with [11-1] along [010], in 59.5 Å² and 134 atoms; the film is strained by −0.2% and −2.3% in the plane and +1.4% along its normal", "values": {"electron_barrier_eV": 0.56, "hole_barrier_eV": 0.35, "work_of_separation_J_per_m2": 3.33, "shortest_distance_across_A": 2.22, "interface_dipole_eV": -1.11}, "standard_errors": {"work_of_separation_J_per_m2": 0.02, "electron_barrier_eV": 0.2, "hole_barrier_eV": 0.2, "interface_dipole_eV": 0.27, "shortest_distance_across_A": 0.03}, "definitions": {"electron_barrier_eV": "The substrate's conduction edge less the Fermi level.", "hole_barrier_eV": "The Fermi level less the substrate's valence edge.", "work_of_separation_J_per_m2": "The energy to part the interface into two relaxed slabs, with the film still strained.", "shortest_distance_across_A": "The shortest distance between an atom of the substrate and one of the film.", "interface_dipole_eV": "How far joining raises the film's levels against the substrate's, from where a common vacuum level puts them.", "standard_errors": "Rough allowances for tied endings, a field in a slab, charge in r²SCAN's bands or a semimetal's gap on the k-mesh. They aren't statistical, and leave out the method's own error."}, "search": ["the learned potential PET-MAD, with D3's dispersion, relaxed 32 placings of 2 pairs of endings, and has a work of separation of 3.58 J/m² for this one", "NiSi₃P₄(101) is made neutral by a partly filled outer plane, and ends, before relaxing and in 2 cells of its face, in Ni, P₂ at 0.6 Å, Si₂ at 1.2 Å, P₂ at 1.7 Å", "MnIr ends, before relaxing and in one cell of its face, in MnIr, MnIr at 1.3 Å, MnIr at 2.6 Å", "MnIr's (112) is (101) on the fcc-like axes that are often used for it", "the potential has no spin, and was given V in place of Mn", "in the search, magnetic MnIr kept its bulk's structure throughout"], "other_endings": ["in the same DFT with NiSi₃P₄ ending in Si, P₂ at 0.6 Å, Si₂ at 1.2 Å, P₂ at 1.7 Å, which ranks 0.09 J/m² behind: electron barrier 0.54 eV, hole barrier 0.37 eV, dipole −0.75 eV and work of separation 3.38 J/m², with a bare ionisation energy of 5.48 eV for NiSi₃P₄ and Mn–P nearest across (its joined cell's furthest atom, of Si, moved 1.25 Å; less sure, for charge in r²SCAN's own bands, states deep in a bare slab's gap, a rearranged joined cell, a rearranged bare slab and the start of a reaction or of mixing)", "another pair of endings ties with the first, in this ranking or in the potential's alone, so its values could have come first"], "bonding": "shortest distance across 2.22 Å (Mn–P, the film's atom first); contacts within 1.17 times their covalent radii and 0.7 Å of both atoms' shortest: Mn–P 8.4 per nm² at 2.22–2.77 Å, Ir–P 6.7 per nm² at 2.28–2.40 Å, Ir–Si 5.0 per nm² at 2.33–2.37 Å, Mn–Ni 5.0 per nm² at 2.43–2.55 Å, Mn–Si 6.7 per nm² at 2.59–2.79 Å, Ir–Ni 3.4 per nm² at 2.81–2.95 Å", "magnetism": ["bulk MnIr is antiferromagnetic, with 3.4 µB on Mn, which came lowest from 6 collinear starts in VASP's r²SCAN before it was relaxed, by 252 meV for each magnetic atom; longer and non-collinear orders weren't tried, and the real crystal's may differ", "in our DFT code's spheres, which differ from VASP's, its magnetic atoms nearest the interface have 3.1 to 3.6 µB on Mn, against 3.9 µB on Mn at the bare face; inside the slab they have 3.3 µB on Mn", "MnIr's cells are counted as magnetic ones, and its slab's moments needn't cancel", "with spins started as in the bulk, the joined cell has 11.4 µB, and its parts 11.7"], "moments_of_the_structures_atoms_bohr_magnetons": [-0.47, 0.01, -0.06, -0.01, -0.0, -0.04, -0.0, 0.0, -0.0, -0.0, -0.01, -0.0, -0.0, -0.01, -0.0, -0.0, 0.02, 0.0, -0.0, 0.0, 0.0, -0.0, 0.0, -0.0, 0.0, -0.0, 0.0, 0.0, 0.0, -0.0, -0.0, 0.0, -0.0, -0.0, 0.0, 0.0, 0.0, 0.0, -0.0, 0.0, -0.0, 0.0, -0.0, 0.0, 0.0, 0.0, -0.0, 0.0, 0.0, 0.0, 0.0, -0.0, -0.0, 0.0, 0.0, 0.0, 0.0, 0.0, 0.0, 0.0, 0.0, 0.0, 0.0, 0.01, 0.02, 0.0, 0.01, -0.0, 0.01, -0.0, -0.0, 0.0, 0.0, 0.01, -0.01, -0.01, -0.02, -0.01, -0.05, 0.2, 3.92, 0.0, -3.51, 0.02, 3.34, 0.0, -3.35, -0.02, 3.28, -0.0, -3.32, -0.01, 3.38, 0.02, -3.23, 0.05, 3.52, 0.05, 3.92, -0.0, -3.51, 0.02, 3.34, 0.0, -3.34, -0.02, 3.26, -0.02, -3.32, -0.02, 3.34, -0.08, -3.33, 0.07, 3.65, 0.03, 3.92, -0.0, -3.51, 0.01, 3.34, 0.02, -3.35, -0.01, 3.29, -0.0, -3.34, -0.02, 3.37, 0.04, -3.36, 0.01, 3.07, 0.05], "structure": {"cell_A": [[5.155, 0.0, 0.0], [0.0, 11.552, 0.0], [0.0, 0.0, 48.0]], "symbols": "Ni P P Si Si P P Si Si P P Si Si P P Ni Ni P P Si Si P P Si Si P P Si Si P P Ni Ni P P Si Si P P Si Si P P Si Si P P Ni Ni P P Si Si P P Si Si P P Si Si P P Ni Ni P P Si Si P P Si Si P P Si Si P P Ni Mn Ir Mn Ir Mn Ir Mn Ir Mn Ir Mn Ir Mn Ir Mn Ir Mn Ir Mn Ir Mn Ir Mn Ir Mn Ir Mn Ir Mn Ir Mn Ir Mn Ir Mn Ir Mn Ir Mn Ir Mn Ir Mn Ir Mn Ir Mn Ir Mn Ir Mn Ir Mn Ir", "substrate_atoms": 80, "positions_from_the_learned_potential_A": [[0.87, 10.98, 7.49], [3.67, 7.49, 6.96], [1.09, 1.62, 7.1], [2.49, 9.25, 7.71], [0.35, 3.07, 8.65], [3.97, 10.91, 8.2], [1.22, 5.13, 8.13], [2.45, 0.96, 8.69], [5.0, 6.97, 8.64], [1.32, 8.52, 9.53], [3.53, 2.79, 9.53], [0.07, 10.34, 9.98], [2.5, 4.74, 9.94], [1.25, 0.61, 10.59], [3.85, 6.45, 10.53], [0.01, 2.38, 10.96], [2.6, 8.08, 11.19], [3.81, 9.77, 11.69], [1.23, 4.03, 11.7], [2.58, 0.04, 12.27], [0.0, 5.81, 12.27], [3.91, 1.81, 12.78], [1.33, 7.58, 12.78], [2.58, 3.5, 13.42], [0.0, 9.28, 13.42], [1.33, 10.97, 14.06], [3.91, 5.19, 14.06], [0.0, 1.19, 14.57], [2.58, 6.96, 14.57], [1.25, 3.0, 15.16], [3.82, 8.77, 15.16], [0.0, 4.65, 15.73], [2.58, 10.43, 15.73], [3.82, 0.53, 16.29], [1.25, 6.31, 16.29], [2.58, 2.34, 16.88], [0.0, 8.11, 16.88], [3.91, 4.11, 17.39], [1.33, 9.88, 17.39], [2.58, 5.8, 18.03], [0.0, 0.03, 18.03], [1.33, 1.72, 18.68], [3.91, 7.49, 18.68], [0.0, 3.49, 19.19], [2.58, 9.26, 19.19], [1.25, 5.3, 19.77], [3.82, 11.07, 19.77], [0.0, 6.95, 20.34], [2.58, 1.18, 20.34], [3.82, 2.83, 20.91], [1.25, 8.61, 20.91], [2.58, 4.64, 21.49], [0.0, 10.41, 21.49], [3.91, 6.41, 22.0], [1.33, 0.63, 22.0], [2.58, 8.1, 22.65], [0.0, 2.33, 22.65], [1.33, 4.02, 23.29], [3.91, 9.79, 23.29], [0.0, 5.79, 23.8], [2.58, 0.01, 23.8], [1.18, 7.67, 24.3], [3.85, 1.77, 24.47], [0.02, 9.33, 24.96], [2.46, 3.36, 25.02], [3.73, 5.07, 25.31], [1.35, 10.91, 25.64], [2.67, 7.03, 25.84], [0.02, 1.09, 26.28], [3.93, 8.69, 26.63], [1.37, 2.77, 26.86], [2.69, 10.4, 27.49], [0.15, 4.62, 26.82], [1.25, 6.45, 27.38], [4.07, 0.49, 28.18], [4.53, 7.39, 28.42], [1.39, 2.52, 29.21], [1.37, 10.11, 29.3], [4.11, 5.11, 28.6], [2.18, 6.34, 29.28], [2.25, 8.25, 41.04], [4.83, 8.25, 41.04], [3.63, 10.17, 39.7], [1.05, 10.17, 39.7], [5.01, 8.25, 38.37], [2.43, 8.25, 38.37], [1.23, 10.17, 37.03], [3.81, 10.17, 37.03], [2.61, 8.25, 35.7], [0.03, 8.25, 35.7], [3.99, 10.17, 34.37], [1.41, 10.17, 34.37], [0.21, 8.25, 33.03], [2.79, 8.25, 33.03], [1.59, 10.17, 31.7], [4.17, 10.17, 31.7], [2.97, 8.25, 30.36], [0.39, 8.25, 30.36], [2.25, 0.55, 41.04], [4.83, 0.55, 41.04], [3.63, 2.47, 39.7], [1.05, 2.47, 39.7], [5.01, 0.55, 38.37], [2.43, 0.55, 38.37], [1.23, 2.47, 37.03], [3.81, 2.47, 37.03], [2.61, 0.55, 35.7], [0.03, 0.55, 35.7], [3.99, 2.47, 34.37], [1.41, 2.47, 34.37], [0.21, 0.55, 33.03], [2.79, 0.55, 33.03], [1.59, 2.47, 31.7], [4.17, 2.47, 31.7], [2.97, 0.55, 30.36], [0.39, 0.55, 30.36], [2.25, 4.4, 41.04], [4.83, 4.4, 41.04], [3.63, 6.32, 39.7], [1.05, 6.32, 39.7], [5.01, 4.4, 38.37], [2.43, 4.4, 38.37], [1.23, 6.32, 37.03], [3.81, 6.32, 37.03], [2.61, 4.4, 35.7], [0.03, 4.4, 35.7], [3.99, 6.32, 34.37], [1.41, 6.32, 34.37], [0.21, 4.4, 33.03], [2.79, 4.4, 33.03], [1.59, 6.32, 31.7], [4.17, 6.32, 31.7], [2.97, 4.4, 30.36], [0.39, 4.4, 30.36]], "relaxed_positions_A": [[0.87, 10.98, 7.49], [3.67, 7.49, 6.96], [1.09, 1.62, 7.1], [2.49, 9.25, 7.71], [0.35, 3.07, 8.65], [3.97, 10.91, 8.2], [1.22, 5.13, 8.13], [2.45, 0.96, 8.69], [5.0, 6.97, 8.64], [1.32, 8.52, 9.53], [3.53, 2.79, 9.53], [0.07, 10.34, 9.98], [2.5, 4.74, 9.94], [1.25, 0.61, 10.59], [3.85, 6.45, 10.53], [0.01, 2.38, 10.96], [2.6, 8.08, 11.19], [3.81, 9.77, 11.69], [1.23, 4.03, 11.7], [2.58, 0.04, 12.27], [0.0, 5.81, 12.27], [3.91, 1.81, 12.78], [1.33, 7.58, 12.78], [2.58, 3.5, 13.42], [0.0, 9.28, 13.42], [1.33, 10.97, 14.06], [3.91, 5.19, 14.06], [0.0, 1.19, 14.57], [2.58, 6.96, 14.57], [1.25, 3.0, 15.16], [3.82, 8.77, 15.16], [0.0, 4.65, 15.73], [2.58, 10.43, 15.73], [3.82, 0.53, 16.29], [1.25, 6.31, 16.29], [2.58, 2.34, 16.88], [0.0, 8.11, 16.88], [3.91, 4.11, 17.39], [1.33, 9.88, 17.39], [2.58, 5.8, 18.03], [0.0, 0.03, 18.03], [1.33, 1.72, 18.68], [3.91, 7.49, 18.68], [0.0, 3.49, 19.19], [2.58, 9.26, 19.19], [1.25, 5.3, 19.77], [3.82, 11.07, 19.77], [0.0, 6.95, 20.34], [2.58, 1.18, 20.34], [3.82, 2.83, 20.91], [1.25, 8.61, 20.91], [2.58, 4.64, 21.49], [0.0, 10.41, 21.49], [3.91, 6.41, 22.0], [1.33, 0.63, 22.0], [2.58, 8.1, 22.65], [0.0, 2.33, 22.65], [1.33, 4.02, 23.29], [3.91, 9.79, 23.29], [0.0, 5.79, 23.8], [2.58, 0.01, 23.8], [1.18, 7.65, 24.32], [3.83, 1.8, 24.44], [0.01, 9.31, 24.98], [2.51, 3.43, 25.0], [3.74, 5.14, 25.37], [1.34, 10.91, 25.62], [2.57, 7.05, 25.95], [0.03, 1.13, 26.2], [3.92, 8.68, 26.65], [1.37, 2.82, 26.82], [2.7, 10.41, 27.44], [0.08, 4.62, 26.93], [1.22, 6.41, 27.61], [4.08, 0.54, 28.1], [4.46, 7.43, 28.51], [1.23, 2.54, 29.19], [1.39, 10.13, 29.3], [4.05, 4.94, 28.75], [2.48, 6.35, 29.35], [2.26, 8.27, 41.0], [4.84, 8.27, 41.0], [3.64, 10.2, 39.67], [1.06, 10.2, 39.67], [5.02, 8.27, 38.34], [2.44, 8.27, 38.34], [1.24, 10.2, 37.0], [3.82, 10.2, 37.0], [2.62, 8.27, 35.67], [0.04, 8.27, 35.67], [3.99, 10.18, 34.35], [1.42, 10.2, 34.35], [0.19, 8.26, 33.01], [2.77, 8.29, 33.02], [1.64, 10.27, 31.73], [4.23, 10.24, 31.73], [3.06, 8.46, 30.42], [0.48, 8.28, 30.33], [2.26, 0.57, 41.0], [4.84, 0.57, 41.0], [3.64, 2.49, 39.67], [1.06, 2.49, 39.67], [5.02, 0.57, 38.34], [2.44, 0.57, 38.34], [1.24, 2.49, 37.0], [3.82, 2.49, 37.0], [2.62, 0.57, 35.67], [0.04, 0.57, 35.67], [4.0, 2.51, 34.36], [1.42, 2.49, 34.37], [0.25, 0.56, 33.04], [2.84, 0.57, 33.03], [1.59, 2.42, 31.76], [4.22, 2.43, 31.72], [2.94, 0.64, 30.31], [0.33, 0.53, 30.05], [2.26, 4.42, 41.0], [4.84, 4.42, 41.0], [3.64, 6.35, 39.67], [1.06, 6.35, 39.67], [5.02, 4.42, 38.34], [2.44, 4.42, 38.34], [1.24, 6.35, 37.0], [3.82, 6.35, 37.0], [2.62, 4.42, 35.67], [0.04, 4.42, 35.67], [3.98, 6.35, 34.31], [1.41, 6.34, 34.35], [0.19, 4.43, 33.02], [2.77, 4.41, 33.03], [1.56, 6.34, 31.73], [4.11, 6.36, 31.63], [2.94, 4.17, 30.52], [0.42, 4.42, 30.38]], "largest_force_eV_per_A": 0.075}, "notes_on_the_results": {"warnings": ["Alone, the slab of NiSi₃P₄ has states deep in its gap, as a face that isn't fully reconstructed does. Its bare levels, the dipole and the work may therefore be far from a real surface's, and so may the line-up where the crystals hardly bond.", "The Fermi level has reached r²SCAN's own valence band, whose carriers hold it back, so the barriers are less sure. The edges are read just behind the relaxed atoms.", "The joined cell has rearranged, moving an atom of Si in NiSi₃P₄ by 1.6 Å, and another search could end elsewhere.", "The crystals have begun to react or mix, and the values include that. These atoms have lost at least half of their shortest bonds to their own crystal, and are bonded to the other: 1 Si of NiSi₃P₄ (from P to Ir) and 1 P of NiSi₃P₄ (from Si to Ir).", "Alone, the slab of NiSi₃P₄ has rearranged, moving an atom of Ni by 1.9 Å. Its bare levels are that slab's, and the work is measured against it."]}, "run_times": ["structure search with the learned potential PET-MAD and D3 (134 atoms): 301 s on 16 vCPUs (AMD EPYC).", "r²SCAN+rVV10 potentials and edges of a bulk crystal in our DFT code (8 atoms): 7 s on 16 vCPUs (Intel Xeon).", "HSE06 band edges of a bulk crystal in our DFT code (8 atoms): 8 s on 16 vCPUs (AMD EPYC).", "r²SCAN+rVV10 relaxation of a slab in our DFT code, 6 runs (54 to 134 atoms): 136 to 3,787 s each on 16 vCPUs (AMD EPYC, Intel Xeon).", "r²SCAN+rVV10 single point of a slab in our DFT code, 2 runs (134 atoms): 496 to 1,346 s each on 60 vCPUs (AMD EPYC, Intel Xeon).", "r²SCAN+rVV10 single point of a slab in our DFT code, 3 runs (54 to 80 atoms): 59 to 175 s each on 16 vCPUs (Intel Xeon)."]}